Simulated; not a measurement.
{"material": "amorphous Si₅₆Al₄₄ oxynitride with 39% N", "family": "silicate, aluminate and oxynitride glasses", "design": {"Al": 44, "Mg": 0, "Sr": 0, "La": 0, "Y": 0, "Sc": 0, "Ta": 0, "Ti": 0, "nitrogen": 39}, "nominal_atomic_percent": {"Si": 22.49, "Al": 17.67, "O": 36.5, "N": 23.33}, "method": "One small cell of this glass, which a learned potential quenched from the melt. r²SCAN in the DFT code relaxed the atoms without spin, in a cell whose volume the potential had set, and HSE06 was run on the result. A gap lies between a cell's highest filled and lowest empty levels at Γ, so tail and defect states count. The formation energy is from the elements' crystals and O₂ and N₂ molecules, with no correction. The quench is many orders of magnitude faster than any real melt's, and the glass has no hydrogen or pores, so a deposited film may be denser or lighter. This composition may crystallise, unmix or lose nitrogen when it is really melted.", "check_against_measurements": "None of these values has been checked against measurements.", "atoms_in_the_cell": {"Al": 14, "N": 18, "O": 28, "Si": 17}, "shows_crystalline_order": false, "formation_energy_ev_per_atom": -2.195, "r2scan_gap_ev": 3.6, "hse06_gap_ev": 4.541, "relaxation": {"converged": true, "steps": 5, "energy_change_ev": -0.07, "largest_force_left_ev_per_angstrom": 0.032}, "structure_from_the_learned_potential": {"cubic_cell_side_angstrom": 9.743, "positions_angstrom": {"Al": [[1.388, 7.245, 4.78], [3.384, 3.758, 3.093], [4.907, 2.249, 8.517], [0.288, 4.514, 2.832], [8.568, 1.904, 3.619], [6.197, 7.716, 4.342], [6.715, 4.182, 3.443], [8.531, 5.885, 4.655], [7.984, 2.995, 5.983], [7.529, 9.13, 0.514], [8.48, 8.412, 6.833], [6.75, 1.866, 1.143], [3.251, 2.251, 5.869], [3.452, 9.625, 8.004]], "N": [[5.03, 4.637, 2.951], [2.454, 3.409, 4.716], [8.387, 1.092, 0.36], [1.799, 4.9, 9.273], [5.405, 0.912, 7.25], [4.543, 8.202, 7.62], [6.135, 3.039, 9.606], [5.504, 7.394, 2.635], [3.474, 9.318, 2.068], [5.555, 6.625, 5.687], [0.918, 8.124, 3.245], [1.055, 4.119, 7.082], [7.27, 4.54, 5.309], [6.067, 0.169, 1.318], [0.591, 5.487, 4.591], [1.389, 0.485, 1.241], [0.517, 2.456, 9.226], [9.337, 0.246, 7.459]], "O": [[8.328, 5.011, 3.007], [5.589, 9.439, 4.107], [6.528, 5.579, 0.798], [4.698, 1.91, 4.991], [0.05, 2.71, 2.316], [1.953, 4.874, 2.207], [8.05, 7.555, 4.062], [8.542, 8.111, 1.472], [1.94, 8.802, 8.243], [3.616, 3.161, 7.536], [1.814, 7.317, 0.946], [3.706, 1.092, 9.379], [8.64, 4.659, 9.248], [6.886, 8.995, 6.101], [8.758, 0.258, 3.297], [9.479, 2.918, 4.945], [7.309, 1.639, 5.097], [8.133, 6.643, 6.482], [2.988, 7.448, 5.383], [0.475, 8.254, 6.022], [3.97, 5.896, 0.797], [3.349, 2.426, 1.925], [8.117, 2.615, 7.626], [7.179, 2.614, 2.711], [7.213, 8.6, 8.539], [2.384, 0.754, 6.532], [6.403, 5.119, 7.913], [3.48, 5.724, 7.244]], "Si": [[1.122, 9.447, 7.031], [3.051, 1.03, 1.218], [0.206, 1.672, 0.987], [5.977, 9.048, 7.538], [1.859, 8.645, 1.921], [6.943, 4.536, 9.355], [5.874, 0.867, 5.392], [4.097, 7.008, 6.469], [2.371, 5.804, 0.853], [8.967, 1.534, 8.48], [0.354, 4.079, 8.734], [9.005, 8.456, 2.977], [1.032, 4.002, 5.375], [6.724, 5.706, 6.461], [5.122, 9.033, 2.388], [5.256, 5.904, 1.821], [2.613, 4.519, 7.791]]}}, "structure_relaxed_by_dft": {"cubic_cell_side_angstrom": 9.743, "positions_angstrom": {"Al": [[1.399, 7.249, 4.788], [3.41, 3.731, 3.1], [4.904, 2.256, 8.522], [0.29, 4.504, 2.834], [8.575, 1.893, 3.632], [6.195, 7.732, 4.346], [6.713, 4.159, 3.44], [8.536, 5.861, 4.658], [7.974, 3.005, 5.992], [7.527, 9.124, 0.514], [8.474, 8.432, 6.814], [6.742, 1.859, 1.141], [3.234, 2.234, 5.865], [3.434, 9.628, 7.999]], "N": [[5.037, 4.626, 2.939], [2.444, 3.404, 4.707], [8.387, 1.085, 0.342], [1.823, 4.905, 9.263], [5.41, 0.928, 7.238], [4.537, 8.217, 7.612], [6.133, 3.047, 9.615], [5.508, 7.39, 2.644], [3.473, 9.307, 2.058], [5.558, 6.631, 5.685], [0.922, 8.122, 3.251], [1.052, 4.118, 7.085], [7.261, 4.55, 5.312], [6.065, 0.163, 1.314], [0.597, 5.483, 4.596], [1.384, 0.47, 1.235], [0.528, 2.447, 9.226], [9.332, 0.264, 7.443]], "O": [[8.334, 4.992, 3.018], [5.581, 9.444, 4.107], [6.539, 5.591, 0.806], [4.684, 1.915, 4.973], [0.048, 2.703, 2.309], [1.934, 4.889, 2.191], [8.051, 7.533, 4.057], [8.549, 8.119, 1.474], [1.931, 8.792, 8.248], [3.605, 3.155, 7.53], [1.816, 7.32, 0.943], [3.699, 1.086, 9.378], [8.655, 4.659, 9.273], [6.869, 9.01, 6.088], [8.757, 0.249, 3.313], [9.466, 2.921, 4.956], [7.292, 1.653, 5.11], [8.149, 6.641, 6.486], [3.001, 7.46, 5.37], [0.479, 8.246, 6.038], [3.975, 5.911, 0.806], [3.348, 2.412, 1.924], [8.137, 2.648, 7.632], [7.186, 2.593, 2.72], [7.221, 8.614, 8.519], [2.392, 0.747, 6.553], [6.41, 5.138, 7.926], [3.485, 5.717, 7.227]], "Si": [[1.117, 9.446, 7.046], [3.044, 1.018, 1.217], [0.202, 1.658, 0.986], [5.974, 9.058, 7.529], [1.857, 8.647, 1.92], [6.946, 4.544, 9.365], [5.856, 0.875, 5.394], [4.1, 7.018, 6.467], [2.377, 5.812, 0.847], [8.968, 1.546, 8.476], [0.367, 4.076, 8.744], [9.011, 8.444, 2.977], [1.032, 4.005, 5.381], [6.727, 5.722, 6.466], [5.116, 9.019, 2.375], [5.26, 5.902, 1.827], [2.611, 4.521, 7.776]]}}, "run_times": ["a learned potential's quench at 7 K/ps in LAMMPS, 4 melts to a run, 4 runs (398 to 401 atoms): 6,037 to 6,148 s each on 4 vCPUs (AMD EPYC).", "a learned potential's quench of 6 small cells in LAMMPS (82 atoms): 255 s on 4 vCPUs (AMD EPYC).", "r²SCAN relaxation, 6 runs (77 to 82 atoms): 12 to 40 s each on 16 vCPUs (AMD EPYC, Intel Xeon).", "r²SCAN single point, 6 runs (77 to 82 atoms): 5 to 12 s each on 16 vCPUs (AMD EPYC, Intel Xeon).", "HSE06 single point, 6 runs (77 to 82 atoms): 11 to 30 s each on 16 vCPUs (AMD EPYC, Intel Xeon)."]}